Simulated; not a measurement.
{"series": "Local modes of an interstitial atom in zinc-blende InP", "what_changes": "the atom, with its charge", "about": "These values are gathered from the members' own records, and the series may have further members that aren't given here. A pair of members is compared in the methods that have both. The methods disagree on it if two put it in opposite orders, each by more than any stated margin, and it's otherwise too close to tell if one is within that margin. Signs are counted likewise. A percentage is null where the mean size is within the margin. Agreement between methods doesn't show that they're right.", "quantities": [{"quantity": "the harmonic wavenumber of the highest local vibrational mode of the defect's light atoms and their neighbours, in cm⁻¹", "methods_and_checks": [{"for": ["H_i(+1)"], "about": "Plane-wave PAW DFT in VASP, by finite displacements, in cells of 64 to 224 sites. Each method relaxes the defect itself, on one fixed lattice. A mode counts as local only outside the host's phonon bands, so a defect with none may still vibrate faster than one whose mode lies in a gap between them. Another method's value is for the mode that is highest in r²SCAN, though it may not be that method's own highest. It's r²SCAN's value times their ratio, which may be from a smaller cell or fewer k-points. A small v is a vacancy. For modes of H, r²SCAN passed a check against 43 measured lines, mostly stretches, in Si, Ge, III–V and II–VI compounds and oxides. Taking the anharmonic fundamental where one is given, it was 3.3% off on average and 12% at worst, and its changes between defects in one host were 15% off, with the right sign in all 61 that were over 3%. Ten of those stretches have only a harmonic value, which was 5% too high on average. With the same anharmonic shifts, HSE06 was about 4% off (mostly too high), PBEsol 6% (mostly too low) and RPBE 3%."}, {"for": ["O_i(0)", "P_i(+1)", "P_i(+3)", "P_i(-1)", "P_i(0)"], "about": "Plane-wave PAW DFT in VASP, by finite displacements, in cells of 64 to 224 sites. Each method relaxes the defect itself, on one fixed lattice. A mode counts as local only outside the host's phonon bands, so a defect with none may still vibrate faster than one whose mode lies in a gap between them. Another method's value is for the mode that is highest in r²SCAN, though it may not be that method's own highest. It's r²SCAN's value times their ratio, which may be from a smaller cell or fewer k-points. A small v is a vacancy. For modes of heavier atoms, r²SCAN passed a check against 45 measured lines in semiconductors, with none in an oxide. It found no mode for one. Its harmonic values of the rest were 2.0% off on average and 9% at worst, and its changes between defects in one host were 8% off, with the right sign in 269 of the 270 that were over 3%. HSE06 was about 2% off, and PBEsol and RPBE 3 to 4% too low."}], "members": [{"member": "H_i(+1)", "note": "In r²SCAN it lies 590% above the host's phonon bands. The light atom with the largest share is H (97%), which is nearest to P at 1.42 Å and In at 2.13 Å.", "r²SCAN": 2356.0, "HSE06": 2398.0, "PBEsol": 2249.0, "RPBE": 2323.0}, {"member": "O_i(0)", "note": "In r²SCAN it lies 180% above the host's phonon bands. The light atom with the largest share is O (74%), which is nearest to P at 1.58 Å and In at 2.06 Å.", "r²SCAN": 955.0, "HSE06": 986.0, "PBEsol": 932.0, "RPBE": 912.0}, {"member": "P_i(+1)", "note": "In r²SCAN it lies 27% above the host's phonon bands. The light atom with the largest share is P (52%), which is nearest to P at 2.23 Å and P at 2.23 Å.", "r²SCAN": 433.0, "HSE06": 446.0, "PBEsol": 423.0, "RPBE": 437.0}, {"member": "P_i(+3)", "note": "In r²SCAN it lies in the gap between the host's phonon bands, from 179 to 295 cm⁻¹. The light atom with the largest share is P (40%), which is nearest to P at 2.37 Å and P at 2.38 Å. It's sensitive to the cell's size.", "r²SCAN": 262.0, "PBEsol": 265.0, "RPBE": 263.0}, {"member": "P_i(-1)", "note": "In r²SCAN it lies 42% above the host's phonon bands. The light atom with the largest share is P (49%), which is nearest to P at 2.17 Å and In at 2.44 Å. It's sensitive to the cell's size.", "r²SCAN": 486.0, "PBEsol": 453.0, "RPBE": 459.0}, {"member": "P_i(0)", "note": "In r²SCAN it lies 54% above the host's phonon bands. The light atom with the largest share is P (50%), which is nearest to P at 2.13 Å and In at 2.44 Å.", "r²SCAN": 527.0, "HSE06": 529.0, "PBEsol": 484.0, "RPBE": 494.0}], "agreement": {"margin": 10.0, "all methods": {"on_each_member's_sign": {"agree": 6, "disagree": 0}, "on_each_pair's_order": {"agree": 15, "disagree": 0}}, "PBEsol against r²SCAN": {"on_each_member's_sign": {"agree": 6, "disagree": 0}, "on_each_pair's_order": {"agree": 15, "disagree": 0}, "mean_difference": -35.5, "mean_absolute_difference_as_percent_of_the_mean_size": 4.4, "mean_absolute_difference_in_changes_between_members_as_percent_of_their_mean_size": 5.5}, "RPBE against r²SCAN": {"on_each_member's_sign": {"agree": 6, "disagree": 0}, "on_each_pair's_order": {"agree": 15, "disagree": 0}, "mean_difference": -21.8, "mean_absolute_difference_as_percent_of_the_mean_size": 2.8, "mean_absolute_difference_in_changes_between_members_as_percent_of_their_mean_size": 2.8}, "HSE06 against r²SCAN": {"on_each_member's_sign": {"agree": 4, "disagree": 0}, "on_each_pair's_order": {"agree": 6, "disagree": 0}, "mean_difference": 22.0, "mean_absolute_difference_as_percent_of_the_mean_size": 2.1, "mean_absolute_difference_in_changes_between_members_as_percent_of_their_mean_size": 2.2}}}]}